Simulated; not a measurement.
{"formula": "RuIr2Sn7", "space_group": "Fmm2", "property": "plasma frequency and Fermi velocity", "method": {"name": "r²SCAN", "program": "The DFT code and BoltzTraP2 26.3.1", "known_error": "In our tests on 28 metals, its plasma frequencies missed the measured ones by 13% in the median and were mostly too high, most of all in the magnets Fe and FeSn, at 1.7 and 2.6 times the measured."}, "notes": ["BoltzTraP2 interpolated the bands from 621 irreducible k-points. The sums over the Fermi surface are at 300 K, without spin–orbit coupling. The plasma frequency is Drude's, unscreened. All electrons are taken to have one mean free path λ, which isn't calculated. Correlations that make electrons heavier are left out."], "values": {"plasma_frequency_eV": 2.21, "rms_fermi_velocity_1e5_m_per_s": 3.61, "resistivity_times_mean_free_path_1e-16_ohm_m2": 41.7, "lowest_plasma_frequency_eV": 2.18, "highest_plasma_frequency_eV": 2.25, "resistivity_times_mean_free_path_along_best_axis_1e-16_ohm_m2": 41.1, "resistivity_times_mean_free_path_along_worst_axis_1e-16_ohm_m2": 42.2}, "structure": {"cell": {"a": 9.432, "b": 13.29, "c": 13.302}, "sites": [["Ru", "8c", 0, 0.173, 0], ["Ir", "8c", 0, 0.1702, 0.3431], ["Ir", "8d", 0.1565, 0, 0.673], ["Sn", "8b", 0.25, 0.25, 0.4254], ["Sn", "8c", 0, 0.1246, 0.8001], ["Sn", "8c", 0, 0.1265, 0.5489], ["Sn", "8d", 0.1609, 0, 0.0088], ["Sn", "8d", 0.1642, 0, 0.3366], ["Sn", "16e", 0.1622, 0.1639, 0.171]], "relaxed_in": "r²SCAN", "starting_structure": "a guess, made by putting other elements into another crystal's structure, and relaxing or resizing it with learned potentials"}, "ground_state": {"method": "r²SCAN", "program": "dft", "energy_above_hull_meV_per_atom": 0, "magnetic_order": "none"}, "notes_on_the_results": {"notes": ["The plasma frequency is 2.25 eV along a, 2.19 along b and 2.18 along c, with a root mean square of 2.21. On their own k-mesh, these sums have 0.30 states per eV and atom at the Fermi level.", "The resistivity times λ is 41.1 × 10⁻¹⁶ Ω m² along a, 41.8 along b and 42.2 along c, with a harmonic mean of 41.7."]}, "run_times": {"this_property": ["r²SCAN single point with band energies, 7 runs (20 atoms, 105 k-points): from 17 s (bands at 42 k-points) to 7.5 min (bands at 621 k-points) on 16 vCPUs, summing to 17 min.", "BoltzTraP2, band interpolation and Boltzmann transport, 4 runs (20 atoms, 4 bands): from 2 s (42 irreducible k-points) to 6 s (621 irreducible k-points) on 4 vCPUs, summing to 13 s.", "Together these used 4.5 vCPU-hours."]}}